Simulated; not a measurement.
{"series": "Adsorption of compounds of Ru on TiN(111), with a full layer of O in the places of the next N", "what_changes": "the ligands", "about": "These values are gathered from the members' own records, and the series may have further members that aren't given here. A pair of members is compared in the methods that have both. The methods disagree on it if two put it in opposite orders, each by more than any stated margin, and it's otherwise too close to tell if one is within that margin. Signs are counted likewise. A percentage is null where the mean size is within the margin. Agreement between methods doesn't show that they're right.", "quantities": [{"quantity": "adsorption energy, in eV", "methods_and_checks": ["Plane-wave PAW DFT, with one adsorbate in a periodic slab's cell. A learned potential proposed the poses, r²SCAN+rVV10 relaxed the best, and the other functionals took its lowest structure, which they relaxed again on metals and left as it was elsewhere, so another form may be lower in them. Each value is for the lowest structure found in which the adsorbate stays whole, counted from the clean slab and the free adsorbate, and is negative for binding. A member that reacted in every start, or in effect in its lowest structure, is missing. Reactions weren't searched for and no barrier was calculated, so a member with no remark on a lower product may be only metastable too. Members can also differ in their cell, as each one's coverage shows, and unlike surfaces in their slab's thickness and in how fully they're ended."], "members": [{"member": "RuO4", "note": "1.1 per nm²; O bonded to the surface's Ti at 1.73 Å, with 6 Ti–N bonds of the slab opened; its class is unchecked against measurements", "r²SCAN+rVV10": -3.16, "rev-vdW-DF2": -2.44, "vdW-DF2": -4.31}, {"member": "RuCp2", "note": "1.1 per nm²; Ru bonded to the surface's Ti at 2.83 Å, with 3 Ti–N bonds of the slab opened; its class is unchecked against measurements", "r²SCAN+rVV10": -0.73, "rev-vdW-DF2": -0.57, "vdW-DF2": -1.09}, {"member": "Ru(chd)(CO)3", "note": "1.1 per nm²; no bond to the surface; its class is unchecked against measurements", "r²SCAN+rVV10": -0.63, "rev-vdW-DF2": -0.51, "vdW-DF2": -0.57}, {"member": "RuCpEt(CO)2", "note": "1.1 per nm²; no bond to the surface; its class is unchecked against measurements", "r²SCAN+rVV10": -0.65, "rev-vdW-DF2": -0.55, "vdW-DF2": -0.6}, {"member": "Ru(dmbd)(CO)3", "note": "1.1 per nm²; no bond to the surface; its class is unchecked against measurements", "r²SCAN+rVV10": -0.65, "rev-vdW-DF2": -0.54, "vdW-DF2": -0.6}, {"member": "Ru(C6H6)(chd)", "note": "1.1 per nm²; Ru bonded to the surface's Ti at 2.79 Å, with 3 Ti–N bonds of the slab opened; its class is unchecked against measurements", "r²SCAN+rVV10": -0.84, "rev-vdW-DF2": -0.66, "vdW-DF2": -1.25}, {"member": "Ru(EtCp)2", "note": "0.7 per nm²; Ru bonded to the surface's Ti at 2.77 Å, with 3 Ti–N bonds of the slab opened; its class is unchecked against measurements", "r²SCAN+rVV10": -1.2, "rev-vdW-DF2": -0.99, "vdW-DF2": -1.5}, {"member": "Ru(EtCp)(dmpd)", "note": "1.1 per nm²; Ru bonded to the surface's Ti at 2.78 Å, with 3 Ti–N bonds of the slab opened; its class is unchecked against measurements", "r²SCAN+rVV10": -1.49, "rev-vdW-DF2": -1.25, "vdW-DF2": -1.72}], "agreement": {"margin": 0.05, "all methods": {"on_each_member's_sign": {"agree": 8, "disagree": 0}, "on_each_pair's_order": {"agree": 23, "disagree": 0, "too_close_to_tell": 5}}, "rev-vdW-DF2 against r²SCAN+rVV10": {"on_each_member's_sign": {"agree": 8, "disagree": 0}, "on_each_pair's_order": {"agree": 23, "disagree": 0, "too_close_to_tell": 5}, "mean_difference": 0.23, "mean_absolute_difference_as_percent_of_the_mean_size": 19.7, "mean_absolute_difference_in_changes_between_members_as_percent_of_their_mean_size": 22.3}, "vdW-DF2 against r²SCAN+rVV10": {"on_each_member's_sign": {"agree": 8, "disagree": 0}, "on_each_pair's_order": {"agree": 25, "disagree": 0, "too_close_to_tell": 3}, "mean_difference": -0.286, "mean_absolute_difference_as_percent_of_the_mean_size": 27.9, "mean_absolute_difference_in_changes_between_members_as_percent_of_their_mean_size": 51.0}}}]}